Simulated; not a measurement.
{"material": "amorphous Si₈₇Al₁₃ oxide", "family": "silicate, aluminate and oxynitride glasses", "design": {"Al": 13, "Mg": 0, "Sr": 0, "La": 0, "Y": 0, "Sc": 0, "Ta": 0, "Ti": 0, "nitrogen": 0}, "nominal_atomic_percent": {"Si": 29.64, "Al": 4.43, "O": 65.93}, "method": "One small cell of this glass, which a learned potential quenched from the melt. r²SCAN in the DFT code relaxed the atoms without spin, in a cell whose volume the potential had set, and HSE06 was run on the result. A gap lies between a cell's highest filled and lowest empty levels at Γ, so tail and defect states count. The formation energy is from the elements' crystals and O₂ and N₂ molecules, with no correction. The quench is many orders of magnitude faster than any real melt's, and the glass has no hydrogen or pores, so a deposited film may be denser or lighter. This composition may crystallise or unmix when it is really melted.", "check_against_measurements": "None of these values has been checked against measurements.", "atoms_in_the_cell": {"Al": 4, "O": 54, "Si": 24}, "shows_crystalline_order": false, "formation_energy_ev_per_atom": -2.936, "r2scan_gap_ev": 5.57, "hse06_gap_ev": 6.666, "relaxation": {"converged": true, "steps": 5, "energy_change_ev": -0.065, "largest_force_left_ev_per_angstrom": 0.045}, "structure_from_the_learned_potential": {"cubic_cell_side_angstrom": 10.701, "positions_angstrom": {"Al": [[0.803, 6.103, 1.621], [2.438, 3.412, 7.569], [6.078, 4.389, 0.773], [3.083, 4.572, 1.839]], "O": [[6.985, 2.193, 8.138], [2.399, 1.074, 10.494], [7.265, 4.862, 8.251], [4.698, 9.804, 3.696], [3.39, 2.135, 8.252], [10.155, 9.671, 4.72], [9.266, 8.805, 9.682], [6.959, 4.512, 2.248], [10.289, 6.922, 5.523], [2.596, 10.232, 8.451], [5.108, 6.375, 8.111], [6.523, 6.109, 10.417], [9.411, 8.992, 1.766], [8.343, 8.091, 4.226], [0.755, 2.975, 7.604], [7.457, 7.375, 1.846], [0.307, 1.724, 1.193], [4.376, 4.339, 0.777], [8.757, 5.36, 4.043], [1.015, 2.746, 3.462], [6.096, 8.785, 10.629], [0.569, 9.897, 0.292], [7.185, 9.843, 2.744], [0.114, 7.215, 0.509], [0.45, 6.003, 3.276], [7.014, 1.024, 5.869], [3.513, 8.95, 0.507], [7.562, 10.275, 8.142], [3.549, 1.366, 4.352], [1.183, 9.543, 6.508], [9.29, 1.388, 7.215], [1.991, 10.109, 4.116], [2.556, 6.408, 1.631], [9.226, 3.305, 8.997], [0.01, 1.136, 9.359], [0.086, 4.245, 5.321], [5.191, 0.125, 1.374], [4.717, 0.143, 9.599], [9.482, 3.588, 2.25], [3.489, 3.941, 3.397], [1.255, 4.283, 1.394], [7.383, 7.56, 8.412], [2.51, 3.231, 5.689], [6.099, 1.373, 3.439], [2.827, 5.06, 7.867], [5.279, 3.054, 5.247], [3.261, 6.722, 9.89], [0.642, 1.31, 5.474], [4.912, 7.026, 1.425], [6.957, 3.389, 10.424], [9.087, 8.687, 6.893], [7.834, 3.023, 4.312], [3.726, 9.916, 6.087], [2.935, 7.748, 7.489]], "Si": [[6.312, 7.397, 0.749], [7.711, 0.989, 7.344], [4.854, 9.859, 0.15], [8.161, 8.581, 2.693], [5.807, 10.632, 2.832], [3.513, 10.469, 4.566], [0.298, 3.067, 2.056], [3.49, 6.439, 8.304], [8.356, 8.857, 8.319], [0.823, 0.757, 10.697], [0.789, 10.414, 5.189], [3.501, 7.323, 0.65], [10.18, 8.698, 0.35], [2.641, 9.304, 7.156], [7.6, 3.424, 8.981], [10.217, 2.225, 8.278], [9.476, 8.331, 5.378], [3.788, 2.939, 4.592], [0.937, 2.872, 5.077], [10.273, 5.619, 4.549], [8.203, 4.123, 3.158], [3.294, 0.817, 9.15], [6.577, 6.224, 8.721], [6.578, 2.141, 4.768]]}}, "structure_relaxed_by_dft": {"cubic_cell_side_angstrom": 10.701, "positions_angstrom": {"Al": [[0.812, 6.111, 1.608], [2.455, 3.417, 7.563], [6.075, 4.346, 0.793], [3.101, 4.557, 1.822]], "O": [[6.998, 2.215, 8.147], [2.393, 1.113, 10.482], [7.278, 4.876, 8.26], [4.677, 9.799, 3.712], [3.404, 2.129, 8.234], [10.146, 9.671, 4.717], [9.278, 8.817, 9.663], [6.936, 4.459, 2.284], [10.301, 6.914, 5.511], [2.577, 10.237, 8.47], [5.106, 6.374, 8.1], [6.507, 6.114, 10.412], [9.394, 9.031, 1.738], [8.383, 8.064, 4.184], [0.77, 2.976, 7.594], [7.498, 7.359, 1.802], [0.294, 1.747, 1.173], [4.376, 4.296, 0.745], [8.723, 5.348, 4.074], [1.034, 2.735, 3.453], [6.082, 8.8, 10.664], [0.581, 9.914, 0.284], [7.132, 9.79, 2.744], [0.132, 7.246, 0.505], [0.395, 5.996, 3.245], [7.003, 1.011, 5.887], [3.519, 8.941, 0.525], [7.586, 10.291, 8.148], [3.564, 1.354, 4.354], [1.16, 9.542, 6.522], [9.286, 1.407, 7.212], [1.976, 10.101, 4.125], [2.571, 6.395, 1.639], [9.245, 3.317, 8.996], [0.006, 1.144, 9.347], [0.078, 4.231, 5.29], [5.164, 0.152, 1.391], [4.706, 0.157, 9.614], [9.492, 3.607, 2.282], [3.524, 3.918, 3.372], [1.265, 4.283, 1.386], [7.366, 7.586, 8.422], [2.516, 3.233, 5.674], [6.1, 1.36, 3.446], [2.826, 5.071, 7.873], [5.287, 3.052, 5.238], [3.287, 6.724, 9.899], [0.639, 1.311, 5.461], [4.926, 7.021, 1.452], [7.002, 3.393, 10.443], [9.062, 8.669, 6.87], [7.851, 2.989, 4.332], [3.692, 9.936, 6.104], [2.933, 7.756, 7.503]], "Si": [[6.317, 7.395, 0.744], [7.714, 1.008, 7.353], [4.84, 9.871, 0.171], [8.162, 8.572, 2.669], [5.781, 10.619, 2.848], [3.494, 10.459, 4.577], [0.3, 3.077, 2.061], [3.495, 6.449, 8.309], [8.357, 8.862, 8.311], [0.818, 0.78, 10.684], [0.782, 10.406, 5.198], [3.524, 7.315, 0.667], [10.184, 8.721, 0.338], [2.624, 9.308, 7.173], [7.623, 3.446, 8.995], [10.218, 2.238, 8.268], [9.485, 8.316, 5.36], [3.802, 2.93, 4.579], [0.941, 2.869, 5.066], [10.25, 5.611, 4.54], [8.195, 4.104, 3.187], [3.291, 0.824, 9.145], [6.573, 6.235, 8.721], [6.577, 2.124, 4.782]]}}, "run_times": ["a learned potential's quench at 7 K/ps in LAMMPS, 4 melts to a run, 4 runs (399 to 402 atoms): 2,742 to 4,187 s each on 4 vCPUs (AMD EPYC, Intel Xeon).", "a learned potential's quench of 6 small cells in LAMMPS (82 atoms): 323 s on 4 vCPUs (Intel Xeon).", "r²SCAN relaxation, 6 runs (80 to 82 atoms): 19 to 41 s each on 16 vCPUs (AMD EPYC, Intel Xeon).", "r²SCAN single point, 6 runs (80 to 82 atoms): 6 to 11 s each on 16 vCPUs (AMD EPYC, Intel Xeon).", "HSE06 single point, 6 runs (80 to 82 atoms): 13 to 27 s each on 16 vCPUs (AMD EPYC, Intel Xeon)."]}